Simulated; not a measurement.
{"series": "Core-level shifts of the host's atoms around a guest on a site of Ge next to a vacancy of Ge in germanium", "what_changes": "the guest and the charge, and with them at times the shape or the kind of site", "about": "These values are gathered from the members' own records, and the series may have further members that aren't given here. A pair of members is compared in the methods that have both. The methods disagree on it if two put it in opposite orders, each by more than any stated margin, and it's otherwise too close to tell if one is within that margin. Signs are counted likewise. A percentage is null where the mean size is within the margin. Agreement between methods doesn't show that they're right.", "quantities": [{"quantity": "the Ge 2p shift of the defect's own Ge, or else of the one whose bonds it changes most, or if our count of bonds finds none, of the one within 5.5 Å that has the largest initial-state shift, against its own site in the perfect crystal (or, if it's on none, the mean of the sites), in eV", "methods_and_checks": ["Each is a ΔSCF shift in VASP, with a whole core hole, on r²SCAN's structure in a cell of 216 sites, and is positive for a higher binding energy. A small v is a vacancy. This method missed its lab check: r²SCAN's shifts of hosts' atoms were a mean 56% off those measured for the same bonds at surfaces, at interfaces and in films, mostly too large at charged defects and too small at neutral ones, and its shifts of guests were 89% off. That of Si–H in silicon had the wrong sign, and no metal's line was checked. With one k-point, atoms that should be alike beside a deep defect in silicon can differ in their places and shifts, and the most shifted of them is the one given. This host's narrow gap probably gives it the same error."], "members": [{"member": "Al_Ge–v_Ge(-3)", "note": "The Ge is on or near a site of its own, 2.2 Å from the nearest part of the defect, and has 3 Ge at 2.46 to 2.53 Å and 1 Al at 2.72 Å.", "r²SCAN": -1.0, "HSE06": -1.01}, {"member": "As_Ge–v_Ge(-1)", "note": "The Ge is on or near a site of its own, 2.5 Å from the nearest part of the defect, and has 3 Ge at 2.45 to 2.46 Å and 1 As at 2.48 Å. In the search for starts, another spin was too close to this closed shell to tell which is lower.", "r²SCAN": -0.12, "HSE06": -0.11, "PBEsol": -0.12}, {"member": "Ga_Ge–v_Ge(-1)", "note": "The Ge is on or near a site of its own, 2.4 Å from the nearest part of the defect, and has 1 Ga at 2.42 Å and 3 Ge at 2.44 to 2.47 Å. In the search for starts, another spin was too close to this closed shell to tell which is lower.", "r²SCAN": -0.43, "HSE06": -0.42, "PBEsol": -0.41}, {"member": "Ga_Ge–v_Ge(-3)", "note": "The Ge is on or near a site of its own, 2.4 Å from the nearest part of the defect, and has 1 Ga at 2.42 Å and 3 Ge at 2.44 to 2.47 Å. With the hole the lowest empty level lies only 0.15 eV in PBEsol above the highest filled one, at this k-point. So some charge may have fallen towards that hole, or another final state may lie close by, and this shift is less sure.", "r²SCAN": -0.73, "HSE06": -0.73, "PBEsol": -0.7}, {"member": "In_Ge–v_Ge(-1)", "note": "The Ge is on or near a site of its own, 2.2 Å from the nearest part of the defect, and has 3 Ge at 2.46 to 2.49 Å and 1 In at 2.83 Å. In the search for starts, another spin was too close to this closed shell to tell which is lower. With the hole the far atoms feel only part of the charge that they do of a hole in the perfect crystal (50% in r²SCAN). So some charge may have fallen towards that hole, or another final state may lie close by, and this shift is less sure.", "r²SCAN": -0.79, "HSE06": -0.79, "PBEsol": -0.72}, {"member": "In_Ge–v_Ge(-3)", "note": "The Ge is on or near a site of its own, 2.2 Å from the nearest part of the defect, and has 3 Ge at 2.46 to 2.49 Å and 1 In at 2.83 Å. With the hole the lowest empty level lies only 0.11 eV in PBEsol above the highest filled one, at this k-point, and the far atoms feel only part of the charge that they do of a hole in the perfect crystal (69% in HSE06). So some charge may have fallen towards that hole, or another final state may lie close by, and this shift is less sure.", "r²SCAN": -1.09, "HSE06": -1.09, "PBEsol": -1.0}, {"member": "N_Ge–v_Ge(-1)", "note": "The Ge is on or near a site of its own, 2.0 Å from the nearest part of the defect, and has 1 N at 1.95 Å and 3 Ge at 2.47 to 2.53 Å. Another Ge shifts the other way, by -0.98 eV in r²SCAN. In the search for starts, another spin was too close to this closed shell to tell which is lower. With the hole the lowest empty level lies only 0.18 eV in PBEsol above the highest filled one, at this k-point. So some charge may have fallen towards that hole, or another final state may lie close by, and this shift is less sure.", "r²SCAN": 0.27, "HSE06": 0.29, "PBEsol": 0.23}, {"member": "N_Ge–v_Ge(-3)", "note": "The Ge is on or near a site of its own, 2.0 Å from the nearest part of the defect, and has 1 N at 1.95 Å and 3 Ge at 2.47 to 2.53 Å. With the hole the lowest empty level lies only 0.16 eV in r²SCAN and 0.05 eV in PBEsol above the highest filled one, at this k-point. So some charge may have fallen towards that hole, or another final state may lie close by, and this shift is less sure.", "r²SCAN": 0.0, "HSE06": 0.03, "PBEsol": -0.05}, {"member": "P_Ge–v_Ge(-1)", "note": "The Ge is on or near a site of its own, 2.4 Å from the nearest part of the defect, and has 1 P at 2.38 Å and 3 Ge at 2.45 to 2.48 Å. In the search for starts, another spin was too close to this closed shell to tell which is lower.", "r²SCAN": -0.01, "HSE06": 0.0, "PBEsol": -0.02}, {"member": "P_Ge–v_Ge(-3)", "note": "The Ge is on or near a site of its own, 2.4 Å from the nearest part of the defect, and has 1 P at 2.38 Å and 3 Ge at 2.45 to 2.48 Å. With the hole the lowest empty level lies only 0.12 eV in PBEsol above the highest filled one, at this k-point. So some charge may have fallen towards that hole, or another final state may lie close by, and this shift is less sure.", "r²SCAN": -0.29, "HSE06": -0.29, "PBEsol": -0.29}, {"member": "S_Ge–v_Ge(-2)", "note": "The Ge is on or near a site of its own, 2.4 Å from the nearest part of the defect, and has 1 S at 2.41 Å and 3 Ge at 2.45 to 2.48 Å. Another Ge shifts the other way, by -1.09 eV in r²SCAN. With the hole the lowest empty level lies only 0.03 eV in r²SCAN and 0.02 eV in PBEsol above the highest filled one, at this k-point, and the far atoms feel only part of the charge that they do of a hole in the perfect crystal (54% in PBEsol). So some charge may have fallen towards that hole, or another final state may lie close by, and this shift is less sure.", "r²SCAN": 0.32, "HSE06": 0.38, "PBEsol": 0.18}, {"member": "S_Ge–v_Ge(0)", "note": "The Ge is on or near a site of its own, 2.4 Å from the nearest part of the defect, and has 1 S at 2.42 Å and 3 Ge at 2.45 to 2.48 Å. Another Ge shifts the other way, by -0.80 eV in r²SCAN. In the search for starts, another spin was too close to this closed shell to tell which is lower. With the hole the lowest empty level lies only 0.08 eV in PBEsol above the highest filled one, at this k-point. So some charge may have fallen towards that hole, or another final state may lie close by, and this shift is less sure.", "r²SCAN": 0.59, "HSE06": 0.64, "PBEsol": 0.51}, {"member": "Sb_Ge–v_Ge(-3)", "note": "The Ge is on or near a site of its own, 2.7 Å from the nearest part of the defect, and has 3 Ge at 2.45 to 2.46 Å and 1 Sb at 2.66 Å. With the hole the lowest empty level lies only 0.15 eV in PBEsol above the highest filled one, at this k-point. So some charge may have fallen towards that hole, or another final state may lie close by, and this shift is less sure.", "r²SCAN": -0.6, "HSE06": -0.59, "PBEsol": -0.56}, {"member": "Sn_Ge–v_Ge(-2)", "note": "The Ge is on or near a site of its own, 2.3 Å from the nearest part of the defect, and has 3 Ge at 2.46 to 2.50 Å and 1 Sn at 2.85 Å.", "r²SCAN": -0.84, "HSE06": -0.83}], "agreement": {"margin": 0.1, "all methods": {"on_each_member's_sign": {"agree": 12, "disagree": 0, "too_close_to_tell": 2}, "on_each_pair's_order": {"agree": 83, "disagree": 0, "too_close_to_tell": 8}}, "HSE06 against r²SCAN": {"on_each_member's_sign": {"agree": 12, "disagree": 0, "too_close_to_tell": 2}, "on_each_pair's_order": {"agree": 85, "disagree": 0, "too_close_to_tell": 6}, "mean_difference": 0.0143, "mean_absolute_difference_as_percent_of_the_mean_size": 3.1, "mean_absolute_difference_in_changes_between_members_as_percent_of_their_mean_size": 3.4}, "PBEsol against r²SCAN": {"on_each_member's_sign": {"agree": 10, "disagree": 0, "too_close_to_tell": 2}, "on_each_pair's_order": {"agree": 61, "disagree": 0, "too_close_to_tell": 5}, "mean_difference": -0.00583, "mean_absolute_difference_as_percent_of_the_mean_size": 10.9, "mean_absolute_difference_in_changes_between_members_as_percent_of_their_mean_size": 12.4}}}]}